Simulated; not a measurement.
{"conductor": "Cu (fcc)", "boundary": "Σ9 (111)/(-1-15)[1-10] asymmetric tilt boundary", "disorientation_deg": 38.9, "guest": "Zn", "method": "Landauer transmission from plane-wave DFT, on a structure relaxed in r²SCAN.", "no_result": [{"guests_per_nm2": 1.0, "no_result": "In the relaxation a grain distorted to its middle."}, {"guests_per_nm2": 3.01, "no_result": "In the relaxation a grain distorted to its middle."}], "run_times": ["r²SCAN relaxation between two leads, in the DFT code (110 atoms): 19 s on one H200.", "r²SCAN relaxation of a bicrystal and its third vector, in the DFT code, 2 runs (216 atoms): 43 to 539 s each on 32 vCPUs (AMD EPYC).", "r²SCAN relaxation of a bicrystal and its third vector, in the DFT code, 2 runs (72 atoms): 71 to 180 s each on 16 vCPUs (AMD EPYC, Intel Xeon)."]}